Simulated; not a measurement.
{"material": "Pnna GeAsSe(001) on Fm-3m NaH(100)", "family": "junctions of semiconductors and insulators", "design": {"substrate": "NaH", "film": "GeAsSe", "fit": 1}, "method": "One abrupt interface between two stoichiometric slabs in vacuum, at 0 K, with the film strained to the substrate. Indices are on the axes of each space group's standard setting. Each crystal was relaxed beforehand in r²SCAN+rVV10 in VASP. The learned potential PET-MAD ranked its faces and endings, and with D3 chose the arrangement, and but for magnetic metals and some other magnets set the film's thinning and inner displacements and each slab's far face, which DFT holds as they are. r²SCAN+rVV10 in our DFT code (PAW, 480 eV, dipole correction) relaxed up to 6 Å on each side of the interface, and the same atoms of each slab alone, for up to three pairs of endings. The values are those of the pair with the highest work of separation less the cost of its two cuts, which is the potential's less what the bare slabs gain in DFT. Band edges are those of the unstrained bulk crystals in HSE06, plus any spin–orbit shift from r²SCAN in VASP, lined up by the atoms' potentials in each slab's middle, and followed to the interface along any field there.", "check_against_measurements": {"summary": "The valence offsets were compared with published measurements on 103 pairs, whatever face was measured, and the conduction offsets on 40, many of them derived from measured gaps. They were 0.91 and 0.93 eV off (root mean square). Half of the valence offsets were within 0.38 eV, but 19 missed by over 1 eV, and the worst by 3.9 eV. Sorted afterwards, those with a face that is said to be made neutral by a partly filled plane, or with a warning of a field, did no better than predicting no change, and those with a gap of over 6 eV were about 1.2 eV off. The work and the dipole are unchecked. About a fifth of the library was added after this comparison: most of its magnets, ordered alloys and semimetals, every crystal of over 24 atoms, and those with Pr, Nd or a noble gas.", "properties": {"valence offset": {"bar": "missed, with a mean error in a change of 0.92 eV, against a bar of 0.35 and 1.76 for predicting no change", "least_change_taken_as_resolved": "0.95 eV"}, "conduction offset": {"bar": "missed, with a mean error in a change of 0.70 eV, against a bar of 0.35 and 1.42 for predicting no change", "least_change_taken_as_resolved": "0.95 eV"}}}, "known_limit": "Our DFT code often warns that a k-mesh, which is shifted off Γ, lacks the crystal's symmetry. For 107 bulk crystals with that warning, the HSE06 gaps were within 0.1 eV of VASP's. Its effect on the slabs is untested.", "warnings": ["Nothing tests how far the two crystals would react in time, or whether this interface could be grown. Other faces, endings or oxygen contents can give very different values."], "substrate": {"formula": "NaH", "space_group": "Fm-3m", "lattice_lengths_A": [4.759, 4.759, 4.759], "face": "(100)", "cells_in_the_ending": 1, "outer_planes_before_relaxing": "NaH, NaH at 2.4 Å", "on_the_relaxed_bare_face": "each element's outermost atom lies at a depth of 0.0 Å for H and 0.0 Å for Na", "hse06_gap_eV": 4.9, "r2scan_rvv10_gap_without_spin_orbit_coupling_eV": 4.4, "spin_orbit_coupling_included": false, "bare_ionisation_energy_eV": 5.01, "bare_electron_affinity_eV": 0.11}, "film": {"formula": "GeAsSe", "space_group": "Pnna", "lattice_lengths_A": [5.091, 10.189, 11.843], "face": "(001)", "cells_in_the_ending": 1, "outer_planes_before_relaxing": "As₂Se₂, Ge₃ at 1.6 Å, Ge at 1.8 Å", "on_the_relaxed_bare_face": "each element's outermost atom lies at a depth of 0.0 Å for Se, 0.3 Å for As and 1.5 Å for Ge", "note": "The lattice lengths are the unstrained crystal's, and the bare levels the strained film's.", "hse06_gap_eV": 2.28, "r2scan_rvv10_gap_without_spin_orbit_coupling_eV": 1.83, "spin_orbit_coupling_included": true, "bare_ionisation_energy_eV": 6.01, "bare_electron_affinity_eV": 3.73}, "fit": "2 cells of GeAsSe(001) on 9 of NaH(100), with [010] along [011], in 101.9 Å² and 240 atoms; the film is strained by −0.9% and −0.9% in the plane and +1.0% along its normal", "values": {"valence_offset_eV": -0.85, "conduction_offset_eV": -3.47, "work_of_separation_J_per_m2": 0.2, "shortest_distance_across_A": 3.09, "interface_dipole_eV": 0.14, "alignment": "staggered (type II), with the lower conduction edge in GeAsSe and the higher valence edge in NaH"}, "standard_errors": {}, "definitions": {"valence_offset_eV": "The film's valence edge less the substrate's.", "conduction_offset_eV": "The film's conduction edge less the substrate's.", "work_of_separation_J_per_m2": "The energy to part the interface into two relaxed slabs, with the film still strained.", "shortest_distance_across_A": "The shortest distance between an atom of the substrate and one of the film.", "interface_dipole_eV": "How far joining raises the film's levels against the substrate's, from where a common vacuum level puts them."}, "search": ["the learned potential PET-MAD, with D3's dispersion, relaxed 32 placings, and has a work of separation of 0.44 J/m² for this one", "NaH ends, before relaxing and in one cell of its face, in NaH, NaH at 2.4 Å", "GeAsSe ends, before relaxing and in one cell of its face, in As₂Se₂, Ge₃ at 1.6 Å, Ge at 1.8 Å"], "other_endings": [], "bonding": "shortest distance across 3.09 Å (Se–H, the film's atom first); contacts within 1.17 times their covalent radii and 0.7 Å of both atoms' shortest: As–Na 2.0 per nm² at 3.28–3.31 Å", "structure": {"cell_A": [[10.095, 0.0, 0.0], [0.0, 10.095, 0.0], [0.0, 0.0, 56.0]], "symbols": "Na H Na H Na H Na H Na H Na H Na H Na H Na H Na H Na H Na H Na H Na H Na H Na H Na H Na H Na H Na H Na H Na H Na H Na H Na H Na H Na H Na H Na H Na H Na H Na H Na H Na H Na H Na H Na H Na H Na H Na H Na H Na H Na H Na H Na H Na H Na H Na H Na H Na H Na H Na H Na H Na H Na H Na H Na H Na H Na H Na H Na H Na H Na H Na H Na H Na H Na H Na H Na H Na H Na H Na H Se Se As As Ge Ge Ge Ge As As Se Se Se Se As As Ge Ge Ge Ge As As Se Se Se Se As As Ge Ge Ge Ge As As Se Se Se Se As As Ge Ge Ge Ge As As Se Se Se Se As As Ge Ge Ge Ge As As Se Se Se Se As As Ge Ge Ge Ge As As Se Se Se Se As As Ge Ge Ge Ge As As Se Se Se Se As As Ge Ge Ge Ge As As Se Se", "substrate_atoms": 144, "positions_from_the_learned_potential_A": [[1.68, 1.68, 7.57], [10.09, 0.0, 7.55], [3.38, 3.37, 9.94], [1.69, 1.69, 9.94], [1.68, 1.68, 12.31], [-0.0, 3.37, 12.31], [0.0, 0.0, 14.69], [1.68, 1.68, 14.69], [1.68, 1.68, 17.07], [3.37, -0.0, 17.07], [0.0, 0.0, 19.45], [1.68, 1.68, 19.45], [1.69, 1.67, 21.83], [10.08, 0.01, 21.77], [0.01, 0.03, 24.35], [1.71, 1.68, 24.06], [1.68, 5.05, 7.57], [10.09, 3.37, 7.55], [3.38, 6.74, 9.94], [1.69, 5.05, 9.94], [1.68, 5.05, 12.31], [-0.0, 6.73, 12.31], [-0.0, 3.37, 14.69], [1.68, 5.05, 14.69], [1.68, 5.05, 17.07], [3.37, 3.37, 17.07], [-0.0, 3.37, 19.45], [1.68, 5.05, 19.45], [1.68, 5.05, 21.87], [10.1, 3.37, 21.78], [10.09, 3.37, 24.25], [1.68, 5.06, 24.18], [1.68, 8.41, 7.57], [10.09, 6.73, 7.55], [3.38, 0.01, 9.94], [1.69, 8.42, 9.94], [1.68, 8.41, 12.31], [-0.0, 10.1, 12.31], [-0.0, 6.73, 14.69], [1.68, 8.41, 14.69], [1.68, 8.41, 17.07], [3.37, 6.73, 17.07], [-0.0, 6.73, 19.45], [1.68, 8.41, 19.45], [1.67, 8.41, 21.84], [0.01, 6.73, 21.76], [10.09, 6.72, 24.37], [1.68, 8.45, 24.07], [5.05, 1.68, 7.57], [3.36, 0.0, 7.55], [6.74, 3.37, 9.94], [5.05, 1.69, 9.94], [5.05, 1.68, 12.31], [3.37, 3.37, 12.31], [3.37, -0.0, 14.69], [5.05, 1.68, 14.69], [5.05, 1.68, 17.07], [6.73, -0.0, 17.07], [3.37, -0.0, 19.45], [5.05, 1.68, 19.45], [5.04, 1.7, 21.86], [3.38, 0.0, 21.76], [3.35, 10.09, 24.22], [5.02, 1.69, 24.15], [5.05, 5.05, 7.57], [3.36, 3.37, 7.55], [6.74, 6.74, 9.94], [5.05, 5.05, 9.94], [5.05, 5.05, 12.31], [3.37, 6.73, 12.31], [3.37, 3.37, 14.69], [5.05, 5.05, 14.69], [5.05, 5.05, 17.07], [6.73, 3.37, 17.07], [3.37, 3.37, 19.45], [5.05, 5.05, 19.45], [5.06, 5.04, 21.86], [3.37, 3.39, 21.78], [3.35, 3.38, 24.33], [5.08, 5.06, 24.15], [5.05, 8.41, 7.57], [3.36, 6.73, 7.55], [6.74, 0.01, 9.94], [5.05, 8.42, 9.94], [5.05, 8.41, 12.31], [3.37, 10.1, 12.31], [3.37, 6.73, 14.69], [5.05, 8.41, 14.69], [5.05, 8.41, 17.07], [6.73, 6.73, 17.07], [3.37, 6.73, 19.45], [5.05, 8.41, 19.45], [5.05, 8.42, 21.84], [3.37, 6.73, 21.79], [3.35, 6.74, 24.26], [5.04, 8.43, 24.15], [8.42, 1.68, 7.57], [6.73, 0.0, 7.55], [0.01, 3.37, 9.94], [8.42, 1.69, 9.94], [8.41, 1.68, 12.31], [6.73, 3.37, 12.31], [6.73, -0.0, 14.69], [8.41, 1.68, 14.69], [8.41, 1.68, 17.07], [10.1, -0.0, 17.07], [6.73, -0.0, 19.45], [8.41, 1.68, 19.45], [8.41, 1.68, 21.86], [6.73, 0.01, 21.79], [6.74, 10.09, 24.27], [8.4, 1.7, 24.18], [8.42, 5.05, 7.57], [6.73, 3.37, 7.55], [0.01, 6.74, 9.94], [8.42, 5.05, 9.94], [8.41, 5.05, 12.31], [6.73, 6.73, 12.31], [6.73, 3.37, 14.69], [8.41, 5.05, 14.69], [8.41, 5.05, 17.07], [10.1, 3.37, 17.07], [6.73, 3.37, 19.45], [8.41, 5.05, 19.45], [8.42, 5.05, 21.83], [6.73, 3.36, 21.78], [6.74, 3.36, 24.33], [8.39, 5.07, 24.04], [8.42, 8.41, 7.57], [6.73, 6.73, 7.55], [0.01, 0.01, 9.94], [8.42, 8.42, 9.94], [8.41, 8.41, 12.31], [6.73, 10.1, 12.31], [6.73, 6.73, 14.69], [8.41, 8.41, 14.69], [8.41, 8.41, 17.07], [10.1, 6.73, 17.07], [6.73, 6.73, 19.45], [8.41, 8.41, 19.45], [8.44, 8.4, 21.85], [6.72, 6.74, 21.76], [6.74, 6.74, 24.22], [8.42, 8.4, 24.1], [1.54, 0.08, 48.45], [8.51, 1.91, 48.45], [5.88, 4.4, 48.19], [4.15, 2.65, 48.18], [10.07, 1.0, 46.96], [7.54, 3.29, 46.77], [2.5, 3.76, 46.76], [5.02, 1.0, 46.57], [9.19, 4.4, 45.36], [0.84, 2.65, 45.35], [3.44, 0.1, 45.08], [6.61, 1.89, 45.09], [6.57, 4.44, 42.42], [3.47, 2.6, 42.42], [0.86, 0.13, 42.19], [9.19, 1.86, 42.19], [5.02, 3.52, 40.9], [2.51, 1.22, 40.75], [7.54, 0.76, 40.75], [10.08, 3.51, 40.59], [4.14, 0.13, 39.29], [5.91, 1.86, 39.3], [8.5, 4.4, 39.09], [1.57, 2.64, 39.09], [1.56, 0.12, 36.43], [8.5, 1.87, 36.43], [5.91, 4.38, 36.22], [4.14, 2.66, 36.22], [10.08, 1.0, 34.93], [7.55, 3.29, 34.77], [2.5, 3.75, 34.77], [5.02, 0.99, 34.61], [9.19, 4.39, 33.33], [0.85, 2.65, 33.32], [3.47, 0.08, 33.1], [6.57, 1.91, 33.1], [6.57, 4.43, 30.43], [3.46, 2.58, 30.43], [0.85, 0.11, 30.22], [9.2, 1.87, 30.24], [5.01, 3.52, 28.94], [2.5, 1.2, 28.77], [7.55, 0.8, 28.77], [10.07, 3.53, 28.66], [4.17, 0.15, 27.31], [5.91, 1.9, 27.32], [8.56, 4.46, 27.1], [1.49, 2.59, 27.1], [1.54, 5.13, 48.45], [8.51, 6.96, 48.45], [5.88, 9.44, 48.19], [4.15, 7.69, 48.18], [10.07, 6.05, 46.96], [7.54, 8.34, 46.77], [2.5, 8.8, 46.76], [5.02, 6.05, 46.57], [9.19, 9.45, 45.36], [0.84, 7.7, 45.35], [3.44, 5.15, 45.08], [6.61, 6.94, 45.09], [6.57, 9.48, 42.42], [3.47, 7.65, 42.42], [0.86, 5.17, 42.19], [9.19, 6.91, 42.19], [5.02, 8.57, 40.9], [2.51, 6.27, 40.75], [7.54, 5.81, 40.75], [10.08, 8.56, 40.59], [4.14, 5.18, 39.29], [5.91, 6.91, 39.3], [8.5, 9.45, 39.09], [1.57, 7.69, 39.09], [1.56, 5.17, 36.43], [8.5, 6.92, 36.43], [5.91, 9.43, 36.22], [4.14, 7.7, 36.22], [10.08, 6.05, 34.93], [7.55, 8.33, 34.77], [2.5, 8.79, 34.77], [5.02, 6.04, 34.61], [9.19, 9.44, 33.33], [0.85, 7.7, 33.32], [3.47, 5.13, 33.1], [6.57, 6.96, 33.1], [6.57, 9.48, 30.4], [3.47, 7.67, 30.41], [0.84, 5.18, 30.26], [9.17, 6.93, 30.23], [5.02, 8.57, 28.89], [2.48, 6.25, 28.8], [7.53, 5.83, 28.78], [10.06, 8.56, 28.62], [4.11, 5.15, 27.34], [5.87, 6.88, 27.32], [8.48, 9.46, 27.1], [1.55, 7.65, 27.1]], "relaxed_positions_A": [[1.68, 1.68, 7.57], [10.09, 0.0, 7.55], [3.38, 3.37, 9.94], [1.69, 1.69, 9.94], [1.68, 1.68, 12.31], [0.0, 3.37, 12.31], [0.0, 0.0, 14.69], [1.68, 1.68, 14.69], [1.68, 1.68, 17.07], [3.37, 0.0, 17.07], [0.0, 0.0, 19.45], [1.68, 1.68, 19.45], [1.69, 1.68, 21.83], [10.09, 0.01, 21.82], [0.0, 0.02, 24.26], [1.71, 1.68, 24.14], [1.68, 5.05, 7.57], [10.09, 3.37, 7.55], [3.38, 6.74, 9.94], [1.69, 5.05, 9.94], [1.68, 5.05, 12.31], [0.0, 6.73, 12.31], [0.0, 3.37, 14.69], [1.68, 5.05, 14.69], [1.68, 5.05, 17.07], [3.37, 3.37, 17.07], [0.0, 3.37, 19.45], [1.68, 5.05, 19.45], [1.68, 5.05, 21.84], [10.1, 3.36, 21.82], [10.09, 3.36, 24.2], [1.68, 5.05, 24.23], [1.68, 8.41, 7.57], [10.09, 6.73, 7.55], [3.38, 0.01, 9.94], [1.69, 8.42, 9.94], [1.68, 8.41, 12.31], [0.0, 10.1, 12.31], [0.0, 6.73, 14.69], [1.68, 8.41, 14.69], [1.68, 8.41, 17.07], [3.37, 6.73, 17.07], [0.0, 6.73, 19.45], [1.68, 8.41, 19.45], [1.67, 8.42, 21.83], [0.01, 6.73, 21.82], [10.09, 6.71, 24.28], [1.68, 8.43, 24.16], [5.05, 1.68, 7.57], [3.36, 0.0, 7.55], [6.74, 3.37, 9.94], [5.05, 1.69, 9.94], [5.05, 1.68, 12.31], [3.37, 3.37, 12.31], [3.37, 0.0, 14.69], [5.05, 1.68, 14.69], [5.05, 1.68, 17.07], [6.73, 0.0, 17.07], [3.37, 0.0, 19.45], [5.05, 1.68, 19.45], [5.04, 1.69, 21.83], [3.37, -0.0, 21.81], [3.35, 10.09, 24.2], [5.02, 1.68, 24.19], [5.05, 5.05, 7.57], [3.36, 3.37, 7.55], [6.74, 6.74, 9.94], [5.05, 5.05, 9.94], [5.05, 5.05, 12.31], [3.37, 6.73, 12.31], [3.37, 3.37, 14.69], [5.05, 5.05, 14.69], [5.05, 5.05, 17.07], [6.73, 3.37, 17.07], [3.37, 3.37, 19.45], [5.05, 5.05, 19.45], [5.06, 5.04, 21.84], [3.37, 3.38, 21.83], [3.36, 3.38, 24.24], [5.07, 5.05, 24.21], [5.05, 8.41, 7.57], [3.36, 6.73, 7.55], [6.74, 0.01, 9.94], [5.05, 8.42, 9.94], [5.05, 8.41, 12.31], [3.37, 10.1, 12.31], [3.37, 6.73, 14.69], [5.05, 8.41, 14.69], [5.05, 8.41, 17.07], [6.73, 6.73, 17.07], [3.37, 6.73, 19.45], [5.05, 8.41, 19.45], [5.05, 8.41, 21.83], [3.37, 6.73, 21.83], [3.36, 6.73, 24.2], [5.04, 8.42, 24.24], [8.42, 1.68, 7.57], [6.73, 0.0, 7.55], [0.01, 3.37, 9.94], [8.42, 1.69, 9.94], [8.41, 1.68, 12.31], [6.73, 3.37, 12.31], [6.73, 0.0, 14.69], [8.41, 1.68, 14.69], [8.41, 1.68, 17.07], [10.1, 0.0, 17.07], [6.73, 0.0, 19.45], [8.41, 1.68, 19.45], [8.41, 1.68, 21.84], [6.73, -0.0, 21.83], [6.73, 10.1, 24.2], [8.4, 1.69, 24.22], [8.42, 5.05, 7.57], [6.73, 3.37, 7.55], [0.01, 6.74, 9.94], [8.42, 5.05, 9.94], [8.41, 5.05, 12.31], [6.73, 6.73, 12.31], [6.73, 3.37, 14.69], [8.41, 5.05, 14.69], [8.41, 5.05, 17.07], [10.1, 3.37, 17.07], [6.73, 3.37, 19.45], [8.41, 5.05, 19.45], [8.41, 5.05, 21.82], [6.73, 3.36, 21.82], [6.73, 3.36, 24.24], [8.39, 5.05, 24.13], [8.42, 8.41, 7.57], [6.73, 6.73, 7.55], [0.01, 0.01, 9.94], [8.42, 8.42, 9.94], [8.41, 8.41, 12.31], [6.73, 10.1, 12.31], [6.73, 6.73, 14.69], [8.41, 8.41, 14.69], [8.41, 8.41, 17.07], [10.1, 6.73, 17.07], [6.73, 6.73, 19.45], [8.41, 8.41, 19.45], [8.43, 8.41, 21.84], [6.72, 6.74, 21.81], [6.74, 6.74, 24.2], [8.42, 8.4, 24.18], [1.54, 0.08, 48.5], [8.5, 1.92, 48.51], [5.88, 4.4, 48.24], [4.15, 2.65, 48.24], [10.07, 1.0, 47.01], [7.54, 3.29, 46.83], [2.5, 3.76, 46.82], [5.02, 1.0, 46.62], [9.19, 4.4, 45.41], [0.84, 2.66, 45.4], [3.43, 0.11, 45.14], [6.61, 1.89, 45.14], [6.57, 4.44, 42.48], [3.47, 2.6, 42.48], [0.85, 0.13, 42.25], [9.19, 1.86, 42.25], [5.02, 3.52, 40.96], [2.51, 1.22, 40.81], [7.54, 0.77, 40.81], [10.08, 3.51, 40.65], [4.14, 0.13, 39.35], [5.91, 1.86, 39.36], [8.5, 4.4, 39.15], [1.56, 2.64, 39.15], [1.56, 0.12, 36.49], [8.5, 1.87, 36.49], [5.91, 4.39, 36.28], [4.14, 2.66, 36.28], [10.08, 1.0, 34.98], [7.54, 3.29, 34.83], [2.5, 3.75, 34.82], [5.02, 0.99, 34.67], [9.19, 4.39, 33.39], [0.85, 2.65, 33.38], [3.46, 0.08, 33.16], [6.57, 1.91, 33.16], [6.6, 4.42, 30.5], [3.43, 2.6, 30.49], [0.84, 0.11, 30.25], [9.2, 1.86, 30.28], [5.01, 3.52, 29.01], [2.49, 1.2, 28.82], [7.55, 0.8, 28.83], [10.07, 3.53, 28.69], [4.17, 0.14, 27.38], [5.9, 1.89, 27.39], [8.55, 4.48, 27.16], [1.5, 2.58, 27.15], [1.54, 5.13, 48.5], [8.5, 6.96, 48.51], [5.88, 9.45, 48.24], [4.15, 7.69, 48.24], [10.07, 6.05, 47.01], [7.54, 8.34, 46.83], [2.5, 8.81, 46.82], [5.02, 6.05, 46.62], [9.19, 9.45, 45.41], [0.84, 7.7, 45.4], [3.43, 5.15, 45.14], [6.61, 6.94, 45.14], [6.57, 9.49, 42.48], [3.47, 7.65, 42.48], [0.85, 5.17, 42.25], [9.19, 6.91, 42.25], [5.02, 8.57, 40.96], [2.51, 6.27, 40.81], [7.54, 5.81, 40.81], [10.08, 8.56, 40.65], [4.14, 5.18, 39.35], [5.91, 6.91, 39.36], [8.5, 9.45, 39.15], [1.56, 7.69, 39.15], [1.56, 5.17, 36.49], [8.5, 6.92, 36.49], [5.91, 9.43, 36.28], [4.14, 7.7, 36.28], [10.08, 6.05, 34.98], [7.54, 8.34, 34.83], [2.5, 8.79, 34.82], [5.02, 6.04, 34.67], [9.19, 9.44, 33.39], [0.85, 7.7, 33.38], [3.46, 5.13, 33.16], [6.57, 6.96, 33.16], [6.6, 9.47, 30.47], [3.45, 7.69, 30.49], [0.84, 5.18, 30.3], [9.19, 6.93, 30.27], [5.02, 8.57, 28.98], [2.49, 6.26, 28.85], [7.54, 5.83, 28.84], [10.06, 8.56, 28.65], [4.13, 5.16, 27.4], [5.88, 6.89, 27.39], [8.49, 9.48, 27.15], [1.54, 7.64, 27.15]], "largest_force_eV_per_A": 0.046}, "run_times": ["structure search with the learned potential PET-MAD and D3 (240 atoms): 391 s on 16 vCPUs (AMD EPYC).", "r²SCAN+rVV10 potentials and edges of a bulk crystal in our DFT code, 2 runs (2 to 24 atoms): 5 to 32 s each on 16 vCPUs (AMD EPYC, Intel Xeon).", "HSE06 band edges of a bulk crystal in our DFT code (2 atoms): 4 s on 16 vCPUs (AMD EPYC).", "HSE06 band edges of a bulk crystal in our DFT code (24 atoms): 33 s on 60 vCPUs (Intel Xeon).", "r²SCAN+rVV10 relaxation of a slab in our DFT code, 3 runs (96 to 240 atoms): 46 to 680 s each on 16 vCPUs (AMD EPYC, Intel Xeon).", "r²SCAN+rVV10 single point of a slab in our DFT code, 3 runs (96 to 240 atoms): 50 to 256 s each on 16 vCPUs (AMD EPYC, Intel Xeon)."]}